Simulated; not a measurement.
{"reaction": "Ni(acac)2 + TiCl4 → Ni(acac)Cl + Ti(acac)Cl3", "what": "Exchange of ligands in the gas: acac on Ni changes places with Cl on the Ti of TiCl4.", "abbreviations": {"acac": "acetylacetonate, C5H7O2"}, "about": "One reaction of two uncharged molecules in the gas. The first is a precursor for atomic layer or chemical vapour deposition, a fragment of one or the product of its earlier exchanges, and the other a co-reactant, etchant, by-product or radical that it may meet. Such reactions run where doses overlap, and are only analogues of those on a surface. The reaction was listed by rule, so the same pair may react faster in another way, and its molecules may never have been made. Each is taken as a monomer, though some, such as BH3 and many of Al's, dimerise. Formulas show which atoms are joined, and no multiple bonds.", "method": {"program": "PySCF 2.15.1, in Gaussian basis sets with density fitting. Elements beyond Kr have scalar-relativistic core potentials, and lighter ones no relativity.", "search": "The learned potential OrbMol-v2 searched each molecule's shapes, conformers and spins. It sought the path from random guesses with the bonds half made, and by drawing the free molecules together, and followed each saddle down on both sides. Isomers of one complex are taken to interconvert freely.", "structures": "The lowest few forms of each molecule and the lowest path's saddles were relaxed in ωB97X-D3(BJ), in def2-TZVP with def2-SVP on C and H. So were that path's intermediates, and the reactants' complex and the deepest one where the potential binds them by over 34 kJ/mol, in one whole spin. That functional also gave the harmonic vibrations (by finite differences), the dipoles, the Mayer bond orders and the Hirshfeld charges, whose free atoms are spherical, spin-restricted Hartree–Fock ones.", "energies": "Single points on those structures in def2-TZVPD, with no counterpoise correction. ωB97M-V is the main method, and each molecule has the spin that is lowest in it. Open shells are unrestricted, and so is a singlet saddle, pair's complex or molecule with a partly filled d shell, where ωB97X-D3(BJ) finds that lower. Those states were tested for stability only in that functional, from which the others start. The d⁰ molecules of Cr, Ru and Os were tested too, unless a doubt says otherwise, but are taken as open shells only where all four functionals prefer that by 8 kJ/mol or more, since exact exchange favours it. Other singlet molecules are restricted and untested. r²SCAN has no exact exchange, and usually puts barriers too low. Spin–orbit coupling is left out, but for the levels of free O, OH and halogen atoms, which are from separate first-order PBE0 runs in our DFT code.", "thermal_terms": "Ideal gases at 1 bar, of rigid rotors with unscaled harmonic vibrations, each in one conformer. The entropy of modes under about 100 cm⁻¹ is damped by Grimme's formula. All the methods share these terms."}, "known_errors": ["Against measurements on small molecules, ωB97M-V missed three of our five marks. Its reaction enthalpies are off by 7 kJ/mol on average (8%) in 27 cases with no transition metal, which passed, and by 20 (24%) in 14 with one, which missed. Its 16 rates of abstraction are off threefold on average, which passed. Its 12 other rates are off twentyfold, and their changes between like cases by 106%, which missed. The worst are its only two of transition metals: Ti(NMe2)4 with NH3 is ten million times too slow, for no known reason, and Fe(CO)4 with H2, which changes spin, 20,000 times too fast. Its 20 activation energies are off by 7 kJ/mol (42%), which missed. In that order CCSD(T), which lacks that Ti case, is off by 6%, 16%, elevenfold, eightfold and 21%. Four more cases have no calculated rate. Nearly all the rates are of silanes and germanes, and none is of Mo, W, Ru, Rh or Ir, nor of an exchange between centres, a silylation, an addition to an oxo or a transfer of O.", "In 47 random cases with a rate, most of them small, a separate search from other random starts gave one over ten times higher in 1 (2%), by 300,000 times, and over ten times lower in 2.", "DFT refines only the potential's lowest saddle for a stage, unless that fails. "], "molecules": {"Ni(acac)2": {"spin": "triplet", "other_spins_over_it_kJ_mol": {"singlet": {"ωB97M-V": 2.5, "PW6B95-D3(BJ)": -3.7, "PBE0-D3(BJ)": 3.9, "r²SCAN-D4": -16.6}}, "reacting_bonds": ["Ni–O 1.93 Å, order 0.53; summed over that group's 2 donor atoms, 1.03"], "charges_e": ["Ni +0.42"], "dipole_D": 0.79, "symmetry_number": 2}, "TiCl4": {"spin": "singlet", "reacting_bonds": ["Ti–Cl 2.16 Å, order 1.20"], "dipole_D": 0.0, "symmetry_number": 12}, "Ni(acac)Cl": {"spin": "triplet", "other_spins_over_it_kJ_mol": {"singlet, as one determinant that mixes spins (⟨S²⟩ is 0.71 in ωB97M-V), so the pure spin's gap can be twice this": {"ωB97M-V": 40.6, "PW6B95-D3(BJ)": 33.9, "PBE0-D3(BJ)": 38.5, "r²SCAN-D4": 34.6}}, "reacting_bonds": ["Ni–Cl 2.12 Å, order 1.01"], "charges_e": ["Ni +0.41"], "dipole_D": 6.18, "symmetry_number": 1}, "Ti(acac)Cl3": {"spin": "singlet", "reacting_bonds": ["Ti–O 1.90 Å, order 0.69; summed over that group's 2 donor atoms, 1.19"], "dipole_D": 7.72, "symmetry_number": 1}}, "reaction_enthalpy_at_298_K_kJ_mol": {"ωB97M-V": -1.1, "PW6B95-D3(BJ)": -2.4, "PBE0-D3(BJ)": -0.4, "r²SCAN-D4": 2.0, "range": "4.4 kJ/mol, of values near zero", "signs": "too near zero to tell"}, "of_which_zero_point_kJ_mol": -0.4, "reaction_entropy_at_298_K_J_mol_K": 19.5, "ωB97M-V_reaction_free_energy_at_1_bar_kJ_mol": {"100 °C": -8.2, "200 °C": -9.9, "300 °C": -11.5, "400 °C": -13.1}, "paths": [{"whole_spin": "triplet", "tries": 88, "path": "The lowest found, which DFT didn't confirm whole, so it has no rate. A lower one may exist.", "stages": [{"unchecked": "On the potential the free reactants can fall together into an intermediate with both the old and the new bonds with no barrier. DFT's check of that failed."}, {"no_barrier": "On the potential the free products can fall together into an intermediate with both the old and the new bonds with no barrier. ωB97X-D3(BJ) single points at 23 places on that approach, from -14 to -144 kJ/mol over those molecules in their lowest spins, show none over 4 kJ/mol, though one between two of them wouldn't show, and that functional and basis tend to bind more than ωB97M-V does."}], "lowest_complexes_found": [{"what": "an intermediate with both the old and the new bonds", "enthalpy_over_the_free_reactants_at_298_K_kJ_mol": {"ωB97M-V": -123.5, "PW6B95-D3(BJ)": -124.8, "PBE0-D3(BJ)": -114.1, "r²SCAN-D4": -116.0, "range": "10.7 kJ/mol, 9% of their mean size", "signs": "agree"}, "entropy_at_298_K_J_mol_K": -192.2, "parting": ["Ni–O 2.14 Å, order 0.17", "Ti–Cl 2.45 Å, order 0.69"], "forming": ["Ni–Cl 2.33 Å, order 0.51", "Ti–O 1.91 Å, order 0.72; summed over that group's 2 donor atoms, 1.05"], "other_bonds_between_the_two": ["Ni–Cl 2.37 Å, order 0.48"], "charge_on_the_first_reactants_atoms_e": 0.25, "spin_on_them": 1.88}]}], "doubts": ["Some of these results are doubtful; see the notes after them."], "notes_on_the_results": {"doubts": ["Ni(acac)2 is lower as a singlet in PW6B95-D3(BJ) (4 kJ/mol) and r²SCAN-D4 (17 kJ/mol), but every method's values are for the triplet."]}, "run_times": ["search over shapes, conformers and spins, with the learned potential OrbMol-v2 (29 atoms): 203 s on 16 vCPUs (AMD EPYC).", "ωB97X-D3(BJ) relaxations and vibrations, and single points in four functionals, in PySCF, 2 runs (18 to 29 atoms): 1,382 to 9,470 s each on 16 vCPUs (AMD EPYC).", "search over shapes, conformers and spins, with the learned potential OrbMol-v2, 3 runs (5 to 18 atoms): 18 to 80 s each on 4 vCPUs (AMD EPYC, Intel Xeon).", "ωB97X-D3(BJ) relaxations and vibrations, and single points in four functionals, in PySCF, 2 runs (5 to 16 atoms): 186 to 6,418 s each on 8 vCPUs (AMD EPYC).", "search for a reaction's path, with the learned potential OrbMol-v2 (34 atoms): 1,587 s on 16 vCPUs (AMD EPYC).", "single points along a path in PySCF, with no result as it passed its time limit: 60,004 s on 32 vCPUs (AMD EPYC).", "single points along a path in PySCF, with no result as it passed its time limit: 60,004 s on 60 vCPUs (AMD EPYC).", "ωB97X-D3(BJ) single points along a path, in PySCF (34 atoms): 45,474 s on 32 vCPUs (Intel Xeon).", "ωB97X-D3(BJ) relaxation of a complex, its vibrations, and single points in four functionals, in PySCF, 2 runs (34 atoms): 37,540 to 50,044 s each on 32 vCPUs (Intel Xeon)."]}